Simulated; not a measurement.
{"series": "Thermal ALD on Cu(111) with H2", "what_changes": "the metal's precursor", "about": "These values are gathered from the members' own records, and the series may have further members that aren't given here. A pair of members is compared in the methods that have both. The methods disagree on it if two put it in opposite orders, each by more than any stated margin, and it's otherwise too close to tell if one is within that margin. Signs are counted likewise. A percentage is null where the mean size is within the margin. Agreement between methods doesn't show that they're right.", "quantities": [{"quantity": "the lowest temperature at which the film grows, limited or not, in K", "methods_and_checks": ["Our own mean-field simulations of thermal ALD on one face of the film, every 25 °C from 50 to 650 °C, with rate constants from plane-wave DFT: rev-vdW-DF2's structures and vibrations, and each functional's single points. The model has only the film's own surface and buries free carbon only where a quantity says so, so it can miss the decomposition that ends a real window. It assumes that by-products never return, so that an uphill cycle can run, that a dose of Si or B limits itself, and that just one layer of a compound film can react in a cycle, and mixes freely. It also assumes that H and a co-reactant's own species don't crowd the precursor's, though in DFT's layers they do. Many windows rest on that, so a note gives rev-vdW-DF2's value with shared crowding where it differs. Each cycle has its own list of steps, whose choice can change a carbon-bearing precursor's growth hundreds of times, and decide whether there is any. A full layer can jam, since a step's products need their whole size in it, which can give a false lack of growth. Growth can be very sensitive to those sizes: making one residue 7% smaller cut one cycle's a hundredfold, and giving fragments that differ only in H their own sizes, in place of one, moved some onsets by over 200 K, in several functionals alike. Growth counts as the film's where it's near its composition, the precursor doesn't go on depositing with its residues, and no one foreign solid stays favoured, with over one atom a nm² of its foreign elements on the face, through all the doses (in unlimited growth, the precursor's) of the last cycle, or of most of the last ones where they swing. One usually is after some dose, so a real film may be impure. Growth doesn't count as self-limited where a longer dose of the precursor, or of a co-reactant with Al or Zn, was found to raise the deposit steeply, to several layers. All four functionals put every checked deposition from a halide, a carbonyl or RuO4 too far uphill, by about half of its enthalpy's mean size, so a lack of growth, or etching, may be false even where they agree. This model missed our pass mark against published processes (70% of each outcome right, and temperatures within 50 K, better than guessing their median and 75% in order). So did an earlier version, whose cases guided its changes. It ran at its own doses, on flat faces, and is fitted to no case, but wasn't built blind to any. Growth counted, self-limited or not, at any temperature that the paper tried, unless one foreign solid stayed favoured. The figures are rev-vdW-DF2's. Its new cases are too few for a pass. Of 6 processes that grew the metal, it grew it in 3, but all of those are just old cases with one more dose. In 6 that grew an oxide or a nitride, it grew no metal, but nothing else either. For 7 precursors, its temperatures of decomposition were a mean 219 K from the published ones (42% of the absolute temperature; +162 K with its sign), or 120 K (23%; +40 K) if their carbon can become graphite, against 85 K for guessing their median. Many of the published ones are only upper bounds, and one is disputed. On the old cases, which are no test of the changes, it grew the metal in 19 of the 24 that did (RPBE in 4, and rev-vdW-DF2 in 2 if every adsorbate crowds every other), and wrongly in 3 of the 11 that didn't. It was off by 78 K (16%; +58 K) in 18 lowest reported temperatures of growth, against 47 K for guessing, and by 267 K (50%; +255 K) in 8 of decomposition, or 126 K (24%; +37 K) with graphite, against 86 K. Temperatures outside 50 to 650 °C count as those ends, and without graphite 9 of the 15 precursors didn't decompose below 650 °C. Most of the processes that grew the metal burn the ligands of Ru, Rh or Ir, and none confirms the model's growth from a chloride, or of a silicide or an aluminide. The model also missed our pass mark on published processes for Co, Cu, Ni, Pt, W and four nitrides, with no silicide or aluminide among them. They were listed beforehand, but the model was then changed after runs on closely related cycles, and a few weren't calculated. In rev-vdW-DF2 it grew the metal in 13 of 15 that did (7 if every adsorbate crowds every other, and 4 in RPBE), though two of those were only a Cu precursor's own decomposition. The count stayed at 13 until more of nitrogen's steps were added, which made it 14, but that came after these results had been seen, so the gain is no test. It grew the metal in just 2 of 12 more that had been set aside as poorer tests. It grew a conducting nitride in 2 of 10 that did, and only from 450 °C. Of 28 that gave an oxide, another nitride or nothing, it wrongly grew the conductor in 11 (4 with that crowding), and nothing in 14. With O₂ or O₃ as the only co-reactant, all 12 processes of Co, Cu, Ni and W really gave oxides, but it gave the metal in 7. It was off by a mean 122 K (23% of the absolute temperature; +89 K with its sign) in 11 lowest reported temperatures of growth, most of all on the nitrides, against 79 K for guessing their median. In 11 temperatures of decomposition, many only bounds and none on Cu or Ni, it was off by 264 K (51%; +264 K), or 135 K (26%; +84 K) with graphite, against 66 K. Those figures count as 650 °C the 2 that didn't grow below that, and the 7 that didn't decompose (1 with graphite)."], "members": [{"member": "Cu(P(CH3)3)(acac)", "note": "None up to 923 K in RPBE. Perhaps lower in rev-vdW-DF2, r²SCAN+rVV10 and optB88-vdW. The precursor's carbon has no sink in the model's main runs, so any that stays shuts the face, and limits the growth by assumption. A lack of deposition by the precursor alone, or a window's upper end, is therefore no sign that it's stable. In the other limit, if its carbon can also become graphite with no barrier, which may be too easy, the precursor alone first goes on depositing at 50 °C in rev-vdW-DF2. Growth counts as self-limited at 450 to 625 °C in rev-vdW-DF2; 450 to 650 °C in r²SCAN+rVV10; 500 to 600 °C in optB88-vdW, though it's unlimited at a lower temperature. Only thresholds tell the two apart, so it may still rise in step with the dose.", "rev-vdW-DF2": 323.0, "r²SCAN+rVV10": 323.0, "optB88-vdW": 323.0}, {"member": "Cu(P(CH3)3)Cp", "note": "None up to 923 K in RPBE. Perhaps lower in rev-vdW-DF2 and r²SCAN+rVV10. With shared crowding, 448 K. At 225 °C rev-vdW-DF2 favours solid C after Cu(P(CH3)3)Cp, by 1.22 eV an atom. The model keeps such atoms on top, for another dose to remove, so a real film may be less pure, or that solid. As the precursor lands, a ligand already lets go of much of its hold on the metal, so its binding includes that, and its first barriers aren't those of the whole molecule. Whether a search finds such a form is partly chance, and can make similar precursors' binding differ by over 2 eV. The precursor's carbon has no sink in the model's main runs, so any that stays shuts the face, and limits the growth by assumption. A lack of deposition by the precursor alone, or a window's upper end, is therefore no sign that it's stable. In the other limit, if its carbon can also become graphite with no barrier, which may be too easy, the precursor alone first goes on depositing at 400 °C in rev-vdW-DF2.", "rev-vdW-DF2": 323.0, "r²SCAN+rVV10": 323.0}, {"member": "Cu(acac)2", "note": "None up to 923 K in RPBE. Perhaps lower in rev-vdW-DF2. With shared crowding, 348 K. As the precursor lands, a ligand already lets go of much of its hold on the metal, so its binding includes that, and its first barriers aren't those of the whole molecule. Whether a search finds such a form is partly chance, and can make similar precursors' binding differ by over 2 eV. The precursor's carbon has no sink in the model's main runs, so any that stays shuts the face, and limits the growth by assumption. A lack of deposition by the precursor alone, or a window's upper end, is therefore no sign that it's stable. In the other limit, if its carbon can also become graphite with no barrier, which may be too easy, the precursor alone first goes on depositing at 450 °C in rev-vdW-DF2.", "rev-vdW-DF2": 323.0}, {"member": "Cu(dmap)2", "note": "None up to 923 K in RPBE. Perhaps lower in rev-vdW-DF2, r²SCAN+rVV10 and optB88-vdW. Published ALD with this precursor runs at 80 to 175 °C, so any deposition by itself there, and the unlimited growth that follows from it, are probably false. As the precursor lands, a ligand already lets go of much of its hold on the metal, so its binding includes that, and its first barriers aren't those of the whole molecule. Whether a search finds such a form is partly chance, and can make similar precursors' binding differ by over 2 eV. The precursor's carbon has no sink in the model's main runs, so any that stays shuts the face, and limits the growth by assumption. A lack of deposition by the precursor alone, or a window's upper end, is therefore no sign that it's stable. In the other limit, if its carbon can also become graphite with no barrier, which may be too easy, the precursor alone first goes on depositing at 50 °C in rev-vdW-DF2.", "rev-vdW-DF2": 323.0, "r²SCAN+rVV10": 323.0, "optB88-vdW": 323.0}, {"member": "Cu(hfac)(cod)", "note": "None up to 923 K in RPBE. Perhaps lower in rev-vdW-DF2, r²SCAN+rVV10 and optB88-vdW. At 400 °C rev-vdW-DF2 favours solid C after Cu(hfac)(cod), by 1.83 eV an atom. The model keeps such atoms on top, for another dose to remove, so a real film may be less pure, or that solid. As the precursor lands, a ligand already lets go of much of its hold on the metal, so its binding includes that, and its first barriers aren't those of the whole molecule. Whether a search finds such a form is partly chance, and can make similar precursors' binding differ by over 2 eV. The precursor's carbon has no sink in the model's main runs, so any that stays shuts the face, and limits the growth by assumption. A lack of deposition by the precursor alone, or a window's upper end, is therefore no sign that it's stable. In the other limit, if its carbon can also become graphite with no barrier, which may be too easy, the precursor alone first goes on depositing at 50 °C in rev-vdW-DF2. Growth counts as self-limited at 175 to 650 °C in rev-vdW-DF2; 200 to 650 °C in r²SCAN+rVV10; 200 to 650 °C in optB88-vdW, though it's unlimited at a lower temperature. Only thresholds tell the two apart, so it may still rise in step with the dose.", "rev-vdW-DF2": 323.0, "r²SCAN+rVV10": 323.0, "optB88-vdW": 323.0}, {"member": "Cu(hfac)(vtms)", "note": "None up to 923 K in RPBE. Perhaps lower in rev-vdW-DF2. With shared crowding, 348 K. How much of it would form wasn't calculated. The precursor's carbon has no sink in the model's main runs, so any that stays shuts the face, and limits the growth by assumption. A lack of deposition by the precursor alone, or a window's upper end, is therefore no sign that it's stable. In the other limit, if its carbon can also become graphite with no barrier, which may be too easy, the precursor alone still stops up to 650 °C in rev-vdW-DF2. Other residues, or fragments that don't reach bare C, can still shut the face, so that is no sign of stability either. ", "rev-vdW-DF2": 323.0}, {"member": "Cu(hfac)2", "note": "None up to 923 K in RPBE. Perhaps lower in rev-vdW-DF2. How much of it would form wasn't calculated. As the precursor lands, a ligand already lets go of much of its hold on the metal, so its binding includes that, and its first barriers aren't those of the whole molecule. Whether a search finds such a form is partly chance, and can make similar precursors' binding differ by over 2 eV. The precursor's carbon has no sink in the model's main runs, so any that stays shuts the face, and limits the growth by assumption. A lack of deposition by the precursor alone, or a window's upper end, is therefore no sign that it's stable. In the other limit, if its carbon can also become graphite with no barrier, which may be too easy, the precursor alone still stops up to 650 °C in rev-vdW-DF2. Other residues, or fragments that don't reach bare C, can still shut the face, so that is no sign of stability either. ", "rev-vdW-DF2": 323.0}, {"member": "[Cu(Me-amd)]2", "note": "Perhaps lower in rev-vdW-DF2 and r²SCAN+rVV10. With shared crowding, 348 K. As the precursor lands, a ligand already lets go of much of its hold on the metal, so its binding includes that, and its first barriers aren't those of the whole molecule. Whether a search finds such a form is partly chance, and can make similar precursors' binding differ by over 2 eV. The precursor's carbon has no sink in the model's main runs, so any that stays shuts the face, and limits the growth by assumption. A lack of deposition by the precursor alone, or a window's upper end, is therefore no sign that it's stable. In the other limit, if its carbon can also become graphite with no barrier, which may be too easy, the precursor alone first goes on depositing at 125 °C in rev-vdW-DF2.", "rev-vdW-DF2": 323.0, "r²SCAN+rVV10": 323.0, "RPBE": 698.0}, {"member": "[Cu(iPr-amd)]2", "note": "None up to 923 K in RPBE. Perhaps lower in rev-vdW-DF2, r²SCAN+rVV10 and optB88-vdW. As the precursor lands, a ligand already lets go of much of its hold on the metal, so its binding includes that, and its first barriers aren't those of the whole molecule. Whether a search finds such a form is partly chance, and can make similar precursors' binding differ by over 2 eV. The precursor's carbon has no sink in the model's main runs, so any that stays shuts the face, and limits the growth by assumption. A lack of deposition by the precursor alone, or a window's upper end, is therefore no sign that it's stable. In the other limit, if its carbon can also become graphite with no barrier, which may be too easy, the precursor alone first goes on depositing at 50 °C in rev-vdW-DF2.", "rev-vdW-DF2": 323.0, "r²SCAN+rVV10": 323.0, "optB88-vdW": 323.0}, {"member": "[CuCl]3", "note": "With shared crowding, 473 K. For this halide the functionals may err downhill. rev-vdW-DF2's enthalpy of 1/4 [CuCl]4(g) → Cu(s) + 1/2 Cl2(g) at 25 °C is 0.72 eV, 28% under ωB97M-V's 1.00 (which uses the metal's measured sublimation), and optB88-vdW's is near it. So their growth, above all by the precursor alone, may be false or begin too cold. In rev-vdW-DF2 CuCl's dose is over 10,000 times its vapour pressure at 50 °C, so it would probably just condense there. The model doesn't let it, so any growth there may be false.", "rev-vdW-DF2": 423.0, "r²SCAN+rVV10": 448.0, "optB88-vdW": 423.0, "RPBE": 498.0}, {"member": "[CuI]3", "note": "With shared crowding, 573 K. For this halide the functionals may err downhill. rev-vdW-DF2's enthalpy of 1/4 [CuI]4(g) → Cu(s) + 1/2 I2(g) at 25 °C is 0.16 eV, 62% under ωB97M-V's 0.42 (which uses the metal's measured sublimation), and optB88-vdW's is near it. So their growth, above all by the precursor alone, may be false or begin too cold. In rev-vdW-DF2 CuI's dose is over 10,000 times its vapour pressure at 50 to 175 °C, so it would probably just condense there. The model doesn't let it, so any growth there may be false.", "rev-vdW-DF2": 548.0, "r²SCAN+rVV10": 598.0, "optB88-vdW": 548.0, "RPBE": 548.0}]}, {"quantity": "the lowest temperature at which the precursor by itself goes on depositing its metal, or a carbide, nitride, oxide or phosphide of it, in K", "methods_and_checks": ["Our own mean-field simulations of thermal ALD on one face of the film, every 25 °C from 50 to 650 °C, with rate constants from plane-wave DFT: rev-vdW-DF2's structures and vibrations, and each functional's single points. The model has only the film's own surface and buries free carbon only where a quantity says so, so it can miss the decomposition that ends a real window. It assumes that by-products never return, so that an uphill cycle can run, that a dose of Si or B limits itself, and that just one layer of a compound film can react in a cycle, and mixes freely. It also assumes that H and a co-reactant's own species don't crowd the precursor's, though in DFT's layers they do. Many windows rest on that, so a note gives rev-vdW-DF2's value with shared crowding where it differs. Each cycle has its own list of steps, whose choice can change a carbon-bearing precursor's growth hundreds of times, and decide whether there is any. A full layer can jam, since a step's products need their whole size in it, which can give a false lack of growth. Growth can be very sensitive to those sizes: making one residue 7% smaller cut one cycle's a hundredfold, and giving fragments that differ only in H their own sizes, in place of one, moved some onsets by over 200 K, in several functionals alike. Growth counts as the film's where it's near its composition, the precursor doesn't go on depositing with its residues, and no one foreign solid stays favoured, with over one atom a nm² of its foreign elements on the face, through all the doses (in unlimited growth, the precursor's) of the last cycle, or of most of the last ones where they swing. One usually is after some dose, so a real film may be impure. Growth doesn't count as self-limited where a longer dose of the precursor, or of a co-reactant with Al or Zn, was found to raise the deposit steeply, to several layers. All four functionals put every checked deposition from a halide, a carbonyl or RuO4 too far uphill, by about half of its enthalpy's mean size, so a lack of growth, or etching, may be false even where they agree. This model missed our pass mark against published processes (70% of each outcome right, and temperatures within 50 K, better than guessing their median and 75% in order). So did an earlier version, whose cases guided its changes. It ran at its own doses, on flat faces, and is fitted to no case, but wasn't built blind to any. Growth counted, self-limited or not, at any temperature that the paper tried, unless one foreign solid stayed favoured. The figures are rev-vdW-DF2's. Its new cases are too few for a pass. Of 6 processes that grew the metal, it grew it in 3, but all of those are just old cases with one more dose. In 6 that grew an oxide or a nitride, it grew no metal, but nothing else either. For 7 precursors, its temperatures of decomposition were a mean 219 K from the published ones (42% of the absolute temperature; +162 K with its sign), or 120 K (23%; +40 K) if their carbon can become graphite, against 85 K for guessing their median. Many of the published ones are only upper bounds, and one is disputed. On the old cases, which are no test of the changes, it grew the metal in 19 of the 24 that did (RPBE in 4, and rev-vdW-DF2 in 2 if every adsorbate crowds every other), and wrongly in 3 of the 11 that didn't. It was off by 78 K (16%; +58 K) in 18 lowest reported temperatures of growth, against 47 K for guessing, and by 267 K (50%; +255 K) in 8 of decomposition, or 126 K (24%; +37 K) with graphite, against 86 K. Temperatures outside 50 to 650 °C count as those ends, and without graphite 9 of the 15 precursors didn't decompose below 650 °C. Most of the processes that grew the metal burn the ligands of Ru, Rh or Ir, and none confirms the model's growth from a chloride, or of a silicide or an aluminide. The model also missed our pass mark on published processes for Co, Cu, Ni, Pt, W and four nitrides, with no silicide or aluminide among them. They were listed beforehand, but the model was then changed after runs on closely related cycles, and a few weren't calculated. In rev-vdW-DF2 it grew the metal in 13 of 15 that did (7 if every adsorbate crowds every other, and 4 in RPBE), though two of those were only a Cu precursor's own decomposition. The count stayed at 13 until more of nitrogen's steps were added, which made it 14, but that came after these results had been seen, so the gain is no test. It grew the metal in just 2 of 12 more that had been set aside as poorer tests. It grew a conducting nitride in 2 of 10 that did, and only from 450 °C. Of 28 that gave an oxide, another nitride or nothing, it wrongly grew the conductor in 11 (4 with that crowding), and nothing in 14. With O₂ or O₃ as the only co-reactant, all 12 processes of Co, Cu, Ni and W really gave oxides, but it gave the metal in 7. It was off by a mean 122 K (23% of the absolute temperature; +89 K with its sign) in 11 lowest reported temperatures of growth, most of all on the nitrides, against 79 K for guessing their median. In 11 temperatures of decomposition, many only bounds and none on Cu or Ni, it was off by 264 K (51%; +264 K), or 135 K (26%; +84 K) with graphite, against 66 K. Those figures count as 650 °C the 2 that didn't grow below that, and the 7 that didn't decompose (1 with graphite)."], "members": [{"member": "Cu(P(CH3)3)(acac)", "note": "No temperature can be given in RPBE. Perhaps lower in rev-vdW-DF2, r²SCAN+rVV10 and optB88-vdW. The precursor's carbon has no sink in the model's main runs, so any that stays shuts the face, and limits the growth by assumption. A lack of deposition by the precursor alone, or a window's upper end, is therefore no sign that it's stable. In the other limit, if its carbon can also become graphite with no barrier, which may be too easy, the precursor alone first goes on depositing at 50 °C in rev-vdW-DF2.", "rev-vdW-DF2": 323.0, "r²SCAN+rVV10": 323.0, "optB88-vdW": 323.0}, {"member": "Cu(P(CH3)3)Cp", "note": "No temperature can be given in rev-vdW-DF2, r²SCAN+rVV10, optB88-vdW and RPBE. As the precursor lands, a ligand already lets go of much of its hold on the metal, so its binding includes that, and its first barriers aren't those of the whole molecule. Whether a search finds such a form is partly chance, and can make similar precursors' binding differ by over 2 eV. The precursor's carbon has no sink in the model's main runs, so any that stays shuts the face, and limits the growth by assumption. A lack of deposition by the precursor alone, or a window's upper end, is therefore no sign that it's stable. In the other limit, if its carbon can also become graphite with no barrier, which may be too easy, the precursor alone first goes on depositing at 400 °C in rev-vdW-DF2."}, {"member": "Cu(acac)2", "note": "No temperature can be given in RPBE. With shared crowding, none. As the precursor lands, a ligand already lets go of much of its hold on the metal, so its binding includes that, and its first barriers aren't those of the whole molecule. Whether a search finds such a form is partly chance, and can make similar precursors' binding differ by over 2 eV. The precursor's carbon has no sink in the model's main runs, so any that stays shuts the face, and limits the growth by assumption. A lack of deposition by the precursor alone, or a window's upper end, is therefore no sign that it's stable. In the other limit, if its carbon can also become graphite with no barrier, which may be too easy, the precursor alone first goes on depositing at 450 °C in rev-vdW-DF2.", "rev-vdW-DF2": 923.0, "r²SCAN+rVV10": 923.0, "optB88-vdW": 923.0}, {"member": "Cu(dmap)2", "note": "No temperature can be given in RPBE. Perhaps lower in rev-vdW-DF2, r²SCAN+rVV10 and optB88-vdW. Published ALD with this precursor runs at 80 to 175 °C, so any deposition by itself there, and the unlimited growth that follows from it, are probably false. As the precursor lands, a ligand already lets go of much of its hold on the metal, so its binding includes that, and its first barriers aren't those of the whole molecule. Whether a search finds such a form is partly chance, and can make similar precursors' binding differ by over 2 eV. The precursor's carbon has no sink in the model's main runs, so any that stays shuts the face, and limits the growth by assumption. A lack of deposition by the precursor alone, or a window's upper end, is therefore no sign that it's stable. In the other limit, if its carbon can also become graphite with no barrier, which may be too easy, the precursor alone first goes on depositing at 50 °C in rev-vdW-DF2.", "rev-vdW-DF2": 323.0, "r²SCAN+rVV10": 323.0, "optB88-vdW": 323.0}, {"member": "Cu(hfac)(cod)", "note": "No temperature can be given in RPBE. Perhaps lower in rev-vdW-DF2, r²SCAN+rVV10 and optB88-vdW. As the precursor lands, a ligand already lets go of much of its hold on the metal, so its binding includes that, and its first barriers aren't those of the whole molecule. Whether a search finds such a form is partly chance, and can make similar precursors' binding differ by over 2 eV. The precursor's carbon has no sink in the model's main runs, so any that stays shuts the face, and limits the growth by assumption. A lack of deposition by the precursor alone, or a window's upper end, is therefore no sign that it's stable. In the other limit, if its carbon can also become graphite with no barrier, which may be too easy, the precursor alone first goes on depositing at 50 °C in rev-vdW-DF2.", "rev-vdW-DF2": 323.0, "r²SCAN+rVV10": 323.0, "optB88-vdW": 323.0}, {"member": "Cu(hfac)(vtms)", "note": "No temperature can be given in rev-vdW-DF2, r²SCAN+rVV10, optB88-vdW and RPBE. The precursor's carbon has no sink in the model's main runs, so any that stays shuts the face, and limits the growth by assumption. A lack of deposition by the precursor alone, or a window's upper end, is therefore no sign that it's stable. In the other limit, if its carbon can also become graphite with no barrier, which may be too easy, the precursor alone still stops up to 650 °C in rev-vdW-DF2. Other residues, or fragments that don't reach bare C, can still shut the face, so that is no sign of stability either."}, {"member": "Cu(hfac)2", "note": "No temperature can be given in rev-vdW-DF2, r²SCAN+rVV10, optB88-vdW and RPBE. As the precursor lands, a ligand already lets go of much of its hold on the metal, so its binding includes that, and its first barriers aren't those of the whole molecule. Whether a search finds such a form is partly chance, and can make similar precursors' binding differ by over 2 eV. The precursor's carbon has no sink in the model's main runs, so any that stays shuts the face, and limits the growth by assumption. A lack of deposition by the precursor alone, or a window's upper end, is therefore no sign that it's stable. In the other limit, if its carbon can also become graphite with no barrier, which may be too easy, the precursor alone still stops up to 650 °C in rev-vdW-DF2. Other residues, or fragments that don't reach bare C, can still shut the face, so that is no sign of stability either."}, {"member": "[Cu(Me-amd)]2", "note": "As the precursor lands, a ligand already lets go of much of its hold on the metal, so its binding includes that, and its first barriers aren't those of the whole molecule. Whether a search finds such a form is partly chance, and can make similar precursors' binding differ by over 2 eV. The precursor's carbon has no sink in the model's main runs, so any that stays shuts the face, and limits the growth by assumption. A lack of deposition by the precursor alone, or a window's upper end, is therefore no sign that it's stable. In the other limit, if its carbon can also become graphite with no barrier, which may be too easy, the precursor alone first goes on depositing at 125 °C in rev-vdW-DF2.", "r²SCAN+rVV10": 348.0, "RPBE": 698.0}, {"member": "[Cu(iPr-amd)]2", "note": "No temperature can be given in RPBE. Perhaps lower in rev-vdW-DF2, r²SCAN+rVV10 and optB88-vdW. As the precursor lands, a ligand already lets go of much of its hold on the metal, so its binding includes that, and its first barriers aren't those of the whole molecule. Whether a search finds such a form is partly chance, and can make similar precursors' binding differ by over 2 eV. The precursor's carbon has no sink in the model's main runs, so any that stays shuts the face, and limits the growth by assumption. A lack of deposition by the precursor alone, or a window's upper end, is therefore no sign that it's stable. In the other limit, if its carbon can also become graphite with no barrier, which may be too easy, the precursor alone first goes on depositing at 50 °C in rev-vdW-DF2.", "rev-vdW-DF2": 323.0, "r²SCAN+rVV10": 323.0, "optB88-vdW": 323.0}, {"member": "[CuCl]3", "note": "None up to 923 K in RPBE. For this halide the functionals may err downhill. rev-vdW-DF2's enthalpy of 1/4 [CuCl]4(g) → Cu(s) + 1/2 Cl2(g) at 25 °C is 0.72 eV, 28% under ωB97M-V's 1.00 (which uses the metal's measured sublimation), and optB88-vdW's is near it. So their growth, above all by the precursor alone, may be false or begin too cold. In rev-vdW-DF2 CuCl's dose is over 10,000 times its vapour pressure at 50 °C, so it would probably just condense there. The model doesn't let it, so any growth there may be false.", "rev-vdW-DF2": 773.0, "r²SCAN+rVV10": 798.0, "optB88-vdW": 798.0}, {"member": "[CuI]3", "note": "For this halide the functionals may err downhill. rev-vdW-DF2's enthalpy of 1/4 [CuI]4(g) → Cu(s) + 1/2 I2(g) at 25 °C is 0.16 eV, 62% under ωB97M-V's 0.42 (which uses the metal's measured sublimation), and optB88-vdW's is near it. So their growth, above all by the precursor alone, may be false or begin too cold. In rev-vdW-DF2 CuI's dose is over 10,000 times its vapour pressure at 50 to 175 °C, so it would probably just condense there. The model doesn't let it, so any growth there may be false.", "rev-vdW-DF2": 598.0, "r²SCAN+rVV10": 673.0, "optB88-vdW": 598.0, "RPBE": 548.0}]}, {"quantity": "the lowest temperature at which one dose of the precursor by itself leaves a C atom a nm² in broken ligands, in K", "methods_and_checks": ["Our own mean-field simulations of thermal ALD on one face of the film, every 25 °C from 50 to 650 °C, with rate constants from plane-wave DFT: rev-vdW-DF2's structures and vibrations, and each functional's single points. The model has only the film's own surface and buries free carbon only where a quantity says so, so it can miss the decomposition that ends a real window. It assumes that by-products never return, so that an uphill cycle can run, that a dose of Si or B limits itself, and that just one layer of a compound film can react in a cycle, and mixes freely. It also assumes that H and a co-reactant's own species don't crowd the precursor's, though in DFT's layers they do. Many windows rest on that, so a note gives rev-vdW-DF2's value with shared crowding where it differs. Each cycle has its own list of steps, whose choice can change a carbon-bearing precursor's growth hundreds of times, and decide whether there is any. A full layer can jam, since a step's products need their whole size in it, which can give a false lack of growth. Growth can be very sensitive to those sizes: making one residue 7% smaller cut one cycle's a hundredfold, and giving fragments that differ only in H their own sizes, in place of one, moved some onsets by over 200 K, in several functionals alike. Growth counts as the film's where it's near its composition, the precursor doesn't go on depositing with its residues, and no one foreign solid stays favoured, with over one atom a nm² of its foreign elements on the face, through all the doses (in unlimited growth, the precursor's) of the last cycle, or of most of the last ones where they swing. One usually is after some dose, so a real film may be impure. Growth doesn't count as self-limited where a longer dose of the precursor, or of a co-reactant with Al or Zn, was found to raise the deposit steeply, to several layers. All four functionals put every checked deposition from a halide, a carbonyl or RuO4 too far uphill, by about half of its enthalpy's mean size, so a lack of growth, or etching, may be false even where they agree. This model missed our pass mark against published processes (70% of each outcome right, and temperatures within 50 K, better than guessing their median and 75% in order). So did an earlier version, whose cases guided its changes. It ran at its own doses, on flat faces, and is fitted to no case, but wasn't built blind to any. Growth counted, self-limited or not, at any temperature that the paper tried, unless one foreign solid stayed favoured. The figures are rev-vdW-DF2's. Its new cases are too few for a pass. Of 6 processes that grew the metal, it grew it in 3, but all of those are just old cases with one more dose. In 6 that grew an oxide or a nitride, it grew no metal, but nothing else either. For 7 precursors, its temperatures of decomposition were a mean 219 K from the published ones (42% of the absolute temperature; +162 K with its sign), or 120 K (23%; +40 K) if their carbon can become graphite, against 85 K for guessing their median. Many of the published ones are only upper bounds, and one is disputed. On the old cases, which are no test of the changes, it grew the metal in 19 of the 24 that did (RPBE in 4, and rev-vdW-DF2 in 2 if every adsorbate crowds every other), and wrongly in 3 of the 11 that didn't. It was off by 78 K (16%; +58 K) in 18 lowest reported temperatures of growth, against 47 K for guessing, and by 267 K (50%; +255 K) in 8 of decomposition, or 126 K (24%; +37 K) with graphite, against 86 K. Temperatures outside 50 to 650 °C count as those ends, and without graphite 9 of the 15 precursors didn't decompose below 650 °C. Most of the processes that grew the metal burn the ligands of Ru, Rh or Ir, and none confirms the model's growth from a chloride, or of a silicide or an aluminide. The model also missed our pass mark on published processes for Co, Cu, Ni, Pt, W and four nitrides, with no silicide or aluminide among them. They were listed beforehand, but the model was then changed after runs on closely related cycles, and a few weren't calculated. In rev-vdW-DF2 it grew the metal in 13 of 15 that did (7 if every adsorbate crowds every other, and 4 in RPBE), though two of those were only a Cu precursor's own decomposition. The count stayed at 13 until more of nitrogen's steps were added, which made it 14, but that came after these results had been seen, so the gain is no test. It grew the metal in just 2 of 12 more that had been set aside as poorer tests. It grew a conducting nitride in 2 of 10 that did, and only from 450 °C. Of 28 that gave an oxide, another nitride or nothing, it wrongly grew the conductor in 11 (4 with that crowding), and nothing in 14. With O₂ or O₃ as the only co-reactant, all 12 processes of Co, Cu, Ni and W really gave oxides, but it gave the metal in 7. It was off by a mean 122 K (23% of the absolute temperature; +89 K with its sign) in 11 lowest reported temperatures of growth, most of all on the nitrides, against 79 K for guessing their median. In 11 temperatures of decomposition, many only bounds and none on Cu or Ni, it was off by 264 K (51%; +264 K), or 135 K (26%; +84 K) with graphite, against 66 K. Those figures count as 650 °C the 2 that didn't grow below that, and the 7 that didn't decompose (1 with graphite)."], "members": [{"member": "Cu(P(CH3)3)(acac)", "note": "None up to 923 K in RPBE. Perhaps lower in r²SCAN+rVV10. The precursor's carbon has no sink in the model's main runs, so any that stays shuts the face, and limits the growth by assumption. A lack of deposition by the precursor alone, or a window's upper end, is therefore no sign that it's stable. In the other limit, if its carbon can also become graphite with no barrier, which may be too easy, the precursor alone first goes on depositing at 50 °C in rev-vdW-DF2.", "r²SCAN+rVV10": 323.0, "optB88-vdW": 448.0}, {"member": "Cu(P(CH3)3)Cp", "note": "None up to 923 K in RPBE. With shared crowding, 623 K. As the precursor lands, a ligand already lets go of much of its hold on the metal, so its binding includes that, and its first barriers aren't those of the whole molecule. Whether a search finds such a form is partly chance, and can make similar precursors' binding differ by over 2 eV. The precursor's carbon has no sink in the model's main runs, so any that stays shuts the face, and limits the growth by assumption. A lack of deposition by the precursor alone, or a window's upper end, is therefore no sign that it's stable. In the other limit, if its carbon can also become graphite with no barrier, which may be too easy, the precursor alone first goes on depositing at 400 °C in rev-vdW-DF2.", "rev-vdW-DF2": 598.0, "r²SCAN+rVV10": 598.0, "optB88-vdW": 623.0}, {"member": "Cu(acac)2", "note": "None up to 923 K in RPBE. Perhaps lower in r²SCAN+rVV10. As the precursor lands, a ligand already lets go of much of its hold on the metal, so its binding includes that, and its first barriers aren't those of the whole molecule. Whether a search finds such a form is partly chance, and can make similar precursors' binding differ by over 2 eV. The precursor's carbon has no sink in the model's main runs, so any that stays shuts the face, and limits the growth by assumption. A lack of deposition by the precursor alone, or a window's upper end, is therefore no sign that it's stable. In the other limit, if its carbon can also become graphite with no barrier, which may be too easy, the precursor alone first goes on depositing at 450 °C in rev-vdW-DF2.", "r²SCAN+rVV10": 323.0, "optB88-vdW": 448.0}, {"member": "Cu(dmap)2", "note": "None up to 923 K in rev-vdW-DF2, optB88-vdW and RPBE. Published ALD with this precursor runs at 80 to 175 °C, so any deposition by itself there, and the unlimited growth that follows from it, are probably false. As the precursor lands, a ligand already lets go of much of its hold on the metal, so its binding includes that, and its first barriers aren't those of the whole molecule. Whether a search finds such a form is partly chance, and can make similar precursors' binding differ by over 2 eV. The precursor's carbon has no sink in the model's main runs, so any that stays shuts the face, and limits the growth by assumption. A lack of deposition by the precursor alone, or a window's upper end, is therefore no sign that it's stable. In the other limit, if its carbon can also become graphite with no barrier, which may be too easy, the precursor alone first goes on depositing at 50 °C in rev-vdW-DF2.", "r²SCAN+rVV10": 698.0}, {"member": "Cu(hfac)(cod)", "note": "None up to 923 K in RPBE. As the precursor lands, a ligand already lets go of much of its hold on the metal, so its binding includes that, and its first barriers aren't those of the whole molecule. Whether a search finds such a form is partly chance, and can make similar precursors' binding differ by over 2 eV. The precursor's carbon has no sink in the model's main runs, so any that stays shuts the face, and limits the growth by assumption. A lack of deposition by the precursor alone, or a window's upper end, is therefore no sign that it's stable. In the other limit, if its carbon can also become graphite with no barrier, which may be too easy, the precursor alone first goes on depositing at 50 °C in rev-vdW-DF2.", "r²SCAN+rVV10": 348.0}, {"member": "Cu(hfac)(vtms)", "note": "None up to 923 K in RPBE. The precursor's carbon has no sink in the model's main runs, so any that stays shuts the face, and limits the growth by assumption. A lack of deposition by the precursor alone, or a window's upper end, is therefore no sign that it's stable. In the other limit, if its carbon can also become graphite with no barrier, which may be too easy, the precursor alone still stops up to 650 °C in rev-vdW-DF2. Other residues, or fragments that don't reach bare C, can still shut the face, so that is no sign of stability either.", "r²SCAN+rVV10": 348.0}, {"member": "Cu(hfac)2", "note": "None up to 923 K in RPBE. As the precursor lands, a ligand already lets go of much of its hold on the metal, so its binding includes that, and its first barriers aren't those of the whole molecule. Whether a search finds such a form is partly chance, and can make similar precursors' binding differ by over 2 eV. The precursor's carbon has no sink in the model's main runs, so any that stays shuts the face, and limits the growth by assumption. A lack of deposition by the precursor alone, or a window's upper end, is therefore no sign that it's stable. In the other limit, if its carbon can also become graphite with no barrier, which may be too easy, the precursor alone still stops up to 650 °C in rev-vdW-DF2. Other residues, or fragments that don't reach bare C, can still shut the face, so that is no sign of stability either."}, {"member": "[Cu(Me-amd)]2", "note": "None up to 923 K in RPBE. As the precursor lands, a ligand already lets go of much of its hold on the metal, so its binding includes that, and its first barriers aren't those of the whole molecule. Whether a search finds such a form is partly chance, and can make similar precursors' binding differ by over 2 eV. The precursor's carbon has no sink in the model's main runs, so any that stays shuts the face, and limits the growth by assumption. A lack of deposition by the precursor alone, or a window's upper end, is therefore no sign that it's stable. In the other limit, if its carbon can also become graphite with no barrier, which may be too easy, the precursor alone first goes on depositing at 125 °C in rev-vdW-DF2.", "r²SCAN+rVV10": 423.0, "optB88-vdW": 698.0}, {"member": "[Cu(iPr-amd)]2", "note": "Perhaps lower in rev-vdW-DF2 and r²SCAN+rVV10. As the precursor lands, a ligand already lets go of much of its hold on the metal, so its binding includes that, and its first barriers aren't those of the whole molecule. Whether a search finds such a form is partly chance, and can make similar precursors' binding differ by over 2 eV. The precursor's carbon has no sink in the model's main runs, so any that stays shuts the face, and limits the growth by assumption. A lack of deposition by the precursor alone, or a window's upper end, is therefore no sign that it's stable. In the other limit, if its carbon can also become graphite with no barrier, which may be too easy, the precursor alone first goes on depositing at 50 °C in rev-vdW-DF2.", "rev-vdW-DF2": 323.0, "r²SCAN+rVV10": 323.0, "optB88-vdW": 348.0}]}, {"quantity": "the lowest temperature at which the precursor by itself goes on depositing if its carbon can also become graphite with no barrier, in K", "methods_and_checks": ["Our own mean-field simulations of thermal ALD on one face of the film, every 25 °C from 50 to 650 °C, with rate constants from plane-wave DFT: rev-vdW-DF2's structures and vibrations, and each functional's single points. The model has only the film's own surface and buries free carbon only where a quantity says so, so it can miss the decomposition that ends a real window. It assumes that by-products never return, so that an uphill cycle can run, that a dose of Si or B limits itself, and that just one layer of a compound film can react in a cycle, and mixes freely. It also assumes that H and a co-reactant's own species don't crowd the precursor's, though in DFT's layers they do. Many windows rest on that, so a note gives rev-vdW-DF2's value with shared crowding where it differs. Each cycle has its own list of steps, whose choice can change a carbon-bearing precursor's growth hundreds of times, and decide whether there is any. A full layer can jam, since a step's products need their whole size in it, which can give a false lack of growth. Growth can be very sensitive to those sizes: making one residue 7% smaller cut one cycle's a hundredfold, and giving fragments that differ only in H their own sizes, in place of one, moved some onsets by over 200 K, in several functionals alike. Growth counts as the film's where it's near its composition, the precursor doesn't go on depositing with its residues, and no one foreign solid stays favoured, with over one atom a nm² of its foreign elements on the face, through all the doses (in unlimited growth, the precursor's) of the last cycle, or of most of the last ones where they swing. One usually is after some dose, so a real film may be impure. Growth doesn't count as self-limited where a longer dose of the precursor, or of a co-reactant with Al or Zn, was found to raise the deposit steeply, to several layers. All four functionals put every checked deposition from a halide, a carbonyl or RuO4 too far uphill, by about half of its enthalpy's mean size, so a lack of growth, or etching, may be false even where they agree. This model missed our pass mark against published processes (70% of each outcome right, and temperatures within 50 K, better than guessing their median and 75% in order). So did an earlier version, whose cases guided its changes. It ran at its own doses, on flat faces, and is fitted to no case, but wasn't built blind to any. Growth counted, self-limited or not, at any temperature that the paper tried, unless one foreign solid stayed favoured. The figures are rev-vdW-DF2's. Its new cases are too few for a pass. Of 6 processes that grew the metal, it grew it in 3, but all of those are just old cases with one more dose. In 6 that grew an oxide or a nitride, it grew no metal, but nothing else either. For 7 precursors, its temperatures of decomposition were a mean 219 K from the published ones (42% of the absolute temperature; +162 K with its sign), or 120 K (23%; +40 K) if their carbon can become graphite, against 85 K for guessing their median. Many of the published ones are only upper bounds, and one is disputed. On the old cases, which are no test of the changes, it grew the metal in 19 of the 24 that did (RPBE in 4, and rev-vdW-DF2 in 2 if every adsorbate crowds every other), and wrongly in 3 of the 11 that didn't. It was off by 78 K (16%; +58 K) in 18 lowest reported temperatures of growth, against 47 K for guessing, and by 267 K (50%; +255 K) in 8 of decomposition, or 126 K (24%; +37 K) with graphite, against 86 K. Temperatures outside 50 to 650 °C count as those ends, and without graphite 9 of the 15 precursors didn't decompose below 650 °C. Most of the processes that grew the metal burn the ligands of Ru, Rh or Ir, and none confirms the model's growth from a chloride, or of a silicide or an aluminide. The model also missed our pass mark on published processes for Co, Cu, Ni, Pt, W and four nitrides, with no silicide or aluminide among them. They were listed beforehand, but the model was then changed after runs on closely related cycles, and a few weren't calculated. In rev-vdW-DF2 it grew the metal in 13 of 15 that did (7 if every adsorbate crowds every other, and 4 in RPBE), though two of those were only a Cu precursor's own decomposition. The count stayed at 13 until more of nitrogen's steps were added, which made it 14, but that came after these results had been seen, so the gain is no test. It grew the metal in just 2 of 12 more that had been set aside as poorer tests. It grew a conducting nitride in 2 of 10 that did, and only from 450 °C. Of 28 that gave an oxide, another nitride or nothing, it wrongly grew the conductor in 11 (4 with that crowding), and nothing in 14. With O₂ or O₃ as the only co-reactant, all 12 processes of Co, Cu, Ni and W really gave oxides, but it gave the metal in 7. It was off by a mean 122 K (23% of the absolute temperature; +89 K with its sign) in 11 lowest reported temperatures of growth, most of all on the nitrides, against 79 K for guessing their median. In 11 temperatures of decomposition, many only bounds and none on Cu or Ni, it was off by 264 K (51%; +264 K), or 135 K (26%; +84 K) with graphite, against 66 K. Those figures count as 650 °C the 2 that didn't grow below that, and the 7 that didn't decompose (1 with graphite)."], "members": [{"member": "Cu(P(CH3)3)(acac)", "note": "No temperature can be given in RPBE. Perhaps lower in rev-vdW-DF2, r²SCAN+rVV10 and optB88-vdW. The precursor's carbon has no sink in the model's main runs, so any that stays shuts the face, and limits the growth by assumption. A lack of deposition by the precursor alone, or a window's upper end, is therefore no sign that it's stable. In the other limit, if its carbon can also become graphite with no barrier, which may be too easy, the precursor alone first goes on depositing at 50 °C in rev-vdW-DF2.", "rev-vdW-DF2": 323.0, "r²SCAN+rVV10": 323.0, "optB88-vdW": 323.0}, {"member": "Cu(P(CH3)3)Cp", "note": "No temperature can be given in RPBE. With shared crowding, 698 K. As the precursor lands, a ligand already lets go of much of its hold on the metal, so its binding includes that, and its first barriers aren't those of the whole molecule. Whether a search finds such a form is partly chance, and can make similar precursors' binding differ by over 2 eV. The precursor's carbon has no sink in the model's main runs, so any that stays shuts the face, and limits the growth by assumption. A lack of deposition by the precursor alone, or a window's upper end, is therefore no sign that it's stable. In the other limit, if its carbon can also become graphite with no barrier, which may be too easy, the precursor alone first goes on depositing at 400 °C in rev-vdW-DF2.", "rev-vdW-DF2": 673.0, "r²SCAN+rVV10": 673.0, "optB88-vdW": 673.0}, {"member": "Cu(acac)2", "note": "No temperature can be given in RPBE. With shared crowding, 748 K. As the precursor lands, a ligand already lets go of much of its hold on the metal, so its binding includes that, and its first barriers aren't those of the whole molecule. Whether a search finds such a form is partly chance, and can make similar precursors' binding differ by over 2 eV. The precursor's carbon has no sink in the model's main runs, so any that stays shuts the face, and limits the growth by assumption. A lack of deposition by the precursor alone, or a window's upper end, is therefore no sign that it's stable. In the other limit, if its carbon can also become graphite with no barrier, which may be too easy, the precursor alone first goes on depositing at 450 °C in rev-vdW-DF2."}, {"member": "Cu(dmap)2", "note": "No temperature can be given in RPBE. Perhaps lower in rev-vdW-DF2, r²SCAN+rVV10 and optB88-vdW. Published ALD with this precursor runs at 80 to 175 °C, so any deposition by itself there, and the unlimited growth that follows from it, are probably false. As the precursor lands, a ligand already lets go of much of its hold on the metal, so its binding includes that, and its first barriers aren't those of the whole molecule. Whether a search finds such a form is partly chance, and can make similar precursors' binding differ by over 2 eV. The precursor's carbon has no sink in the model's main runs, so any that stays shuts the face, and limits the growth by assumption. A lack of deposition by the precursor alone, or a window's upper end, is therefore no sign that it's stable. In the other limit, if its carbon can also become graphite with no barrier, which may be too easy, the precursor alone first goes on depositing at 50 °C in rev-vdW-DF2.", "rev-vdW-DF2": 323.0, "r²SCAN+rVV10": 323.0, "optB88-vdW": 323.0}, {"member": "Cu(hfac)(cod)", "note": "No temperature can be given in RPBE. Perhaps lower in rev-vdW-DF2, r²SCAN+rVV10 and optB88-vdW. As the precursor lands, a ligand already lets go of much of its hold on the metal, so its binding includes that, and its first barriers aren't those of the whole molecule. Whether a search finds such a form is partly chance, and can make similar precursors' binding differ by over 2 eV. The precursor's carbon has no sink in the model's main runs, so any that stays shuts the face, and limits the growth by assumption. A lack of deposition by the precursor alone, or a window's upper end, is therefore no sign that it's stable. In the other limit, if its carbon can also become graphite with no barrier, which may be too easy, the precursor alone first goes on depositing at 50 °C in rev-vdW-DF2.", "rev-vdW-DF2": 323.0, "r²SCAN+rVV10": 323.0, "optB88-vdW": 323.0}, {"member": "Cu(hfac)(vtms)", "note": "No temperature can be given in rev-vdW-DF2, r²SCAN+rVV10, optB88-vdW and RPBE. The precursor's carbon has no sink in the model's main runs, so any that stays shuts the face, and limits the growth by assumption. A lack of deposition by the precursor alone, or a window's upper end, is therefore no sign that it's stable. In the other limit, if its carbon can also become graphite with no barrier, which may be too easy, the precursor alone still stops up to 650 °C in rev-vdW-DF2. Other residues, or fragments that don't reach bare C, can still shut the face, so that is no sign of stability either."}, {"member": "Cu(hfac)2", "note": "No temperature can be given in rev-vdW-DF2, r²SCAN+rVV10, optB88-vdW and RPBE. As the precursor lands, a ligand already lets go of much of its hold on the metal, so its binding includes that, and its first barriers aren't those of the whole molecule. Whether a search finds such a form is partly chance, and can make similar precursors' binding differ by over 2 eV. The precursor's carbon has no sink in the model's main runs, so any that stays shuts the face, and limits the growth by assumption. A lack of deposition by the precursor alone, or a window's upper end, is therefore no sign that it's stable. In the other limit, if its carbon can also become graphite with no barrier, which may be too easy, the precursor alone still stops up to 650 °C in rev-vdW-DF2. Other residues, or fragments that don't reach bare C, can still shut the face, so that is no sign of stability either."}, {"member": "[Cu(Me-amd)]2", "note": "As the precursor lands, a ligand already lets go of much of its hold on the metal, so its binding includes that, and its first barriers aren't those of the whole molecule. Whether a search finds such a form is partly chance, and can make similar precursors' binding differ by over 2 eV. The precursor's carbon has no sink in the model's main runs, so any that stays shuts the face, and limits the growth by assumption. A lack of deposition by the precursor alone, or a window's upper end, is therefore no sign that it's stable. In the other limit, if its carbon can also become graphite with no barrier, which may be too easy, the precursor alone first goes on depositing at 125 °C in rev-vdW-DF2.", "r²SCAN+rVV10": 348.0, "RPBE": 698.0}, {"member": "[Cu(iPr-amd)]2", "note": "No temperature can be given in RPBE. Perhaps lower in rev-vdW-DF2, r²SCAN+rVV10 and optB88-vdW. As the precursor lands, a ligand already lets go of much of its hold on the metal, so its binding includes that, and its first barriers aren't those of the whole molecule. Whether a search finds such a form is partly chance, and can make similar precursors' binding differ by over 2 eV. The precursor's carbon has no sink in the model's main runs, so any that stays shuts the face, and limits the growth by assumption. A lack of deposition by the precursor alone, or a window's upper end, is therefore no sign that it's stable. In the other limit, if its carbon can also become graphite with no barrier, which may be too easy, the precursor alone first goes on depositing at 50 °C in rev-vdW-DF2.", "rev-vdW-DF2": 323.0, "r²SCAN+rVV10": 323.0, "optB88-vdW": 323.0}]}, {"quantity": "the width of the film's window of self-limited growth up to 400 °C, in K (25 for each temperature in it)", "methods_and_checks": ["Our own mean-field simulations of thermal ALD on one face of the film, every 25 °C from 50 to 650 °C, with rate constants from plane-wave DFT: rev-vdW-DF2's structures and vibrations, and each functional's single points. The model has only the film's own surface and buries free carbon only where a quantity says so, so it can miss the decomposition that ends a real window. It assumes that by-products never return, so that an uphill cycle can run, that a dose of Si or B limits itself, and that just one layer of a compound film can react in a cycle, and mixes freely. It also assumes that H and a co-reactant's own species don't crowd the precursor's, though in DFT's layers they do. Many windows rest on that, so a note gives rev-vdW-DF2's value with shared crowding where it differs. Each cycle has its own list of steps, whose choice can change a carbon-bearing precursor's growth hundreds of times, and decide whether there is any. A full layer can jam, since a step's products need their whole size in it, which can give a false lack of growth. Growth can be very sensitive to those sizes: making one residue 7% smaller cut one cycle's a hundredfold, and giving fragments that differ only in H their own sizes, in place of one, moved some onsets by over 200 K, in several functionals alike. Growth counts as the film's where it's near its composition, the precursor doesn't go on depositing with its residues, and no one foreign solid stays favoured, with over one atom a nm² of its foreign elements on the face, through all the doses (in unlimited growth, the precursor's) of the last cycle, or of most of the last ones where they swing. One usually is after some dose, so a real film may be impure. Growth doesn't count as self-limited where a longer dose of the precursor, or of a co-reactant with Al or Zn, was found to raise the deposit steeply, to several layers. All four functionals put every checked deposition from a halide, a carbonyl or RuO4 too far uphill, by about half of its enthalpy's mean size, so a lack of growth, or etching, may be false even where they agree. This model missed our pass mark against published processes (70% of each outcome right, and temperatures within 50 K, better than guessing their median and 75% in order). So did an earlier version, whose cases guided its changes. It ran at its own doses, on flat faces, and is fitted to no case, but wasn't built blind to any. Growth counted, self-limited or not, at any temperature that the paper tried, unless one foreign solid stayed favoured. The figures are rev-vdW-DF2's. Its new cases are too few for a pass. Of 6 processes that grew the metal, it grew it in 3, but all of those are just old cases with one more dose. In 6 that grew an oxide or a nitride, it grew no metal, but nothing else either. For 7 precursors, its temperatures of decomposition were a mean 219 K from the published ones (42% of the absolute temperature; +162 K with its sign), or 120 K (23%; +40 K) if their carbon can become graphite, against 85 K for guessing their median. Many of the published ones are only upper bounds, and one is disputed. On the old cases, which are no test of the changes, it grew the metal in 19 of the 24 that did (RPBE in 4, and rev-vdW-DF2 in 2 if every adsorbate crowds every other), and wrongly in 3 of the 11 that didn't. It was off by 78 K (16%; +58 K) in 18 lowest reported temperatures of growth, against 47 K for guessing, and by 267 K (50%; +255 K) in 8 of decomposition, or 126 K (24%; +37 K) with graphite, against 86 K. Temperatures outside 50 to 650 °C count as those ends, and without graphite 9 of the 15 precursors didn't decompose below 650 °C. Most of the processes that grew the metal burn the ligands of Ru, Rh or Ir, and none confirms the model's growth from a chloride, or of a silicide or an aluminide. The model also missed our pass mark on published processes for Co, Cu, Ni, Pt, W and four nitrides, with no silicide or aluminide among them. They were listed beforehand, but the model was then changed after runs on closely related cycles, and a few weren't calculated. In rev-vdW-DF2 it grew the metal in 13 of 15 that did (7 if every adsorbate crowds every other, and 4 in RPBE), though two of those were only a Cu precursor's own decomposition. The count stayed at 13 until more of nitrogen's steps were added, which made it 14, but that came after these results had been seen, so the gain is no test. It grew the metal in just 2 of 12 more that had been set aside as poorer tests. It grew a conducting nitride in 2 of 10 that did, and only from 450 °C. Of 28 that gave an oxide, another nitride or nothing, it wrongly grew the conductor in 11 (4 with that crowding), and nothing in 14. With O₂ or O₃ as the only co-reactant, all 12 processes of Co, Cu, Ni and W really gave oxides, but it gave the metal in 7. It was off by a mean 122 K (23% of the absolute temperature; +89 K with its sign) in 11 lowest reported temperatures of growth, most of all on the nitrides, against 79 K for guessing their median. In 11 temperatures of decomposition, many only bounds and none on Cu or Ni, it was off by 264 K (51%; +264 K), or 135 K (26%; +84 K) with graphite, against 66 K. Those figures count as 650 °C the 2 that didn't grow below that, and the 7 that didn't decompose (1 with graphite)."], "members": [{"member": "Cu(P(CH3)3)(acac)", "note": "The precursor's carbon has no sink in the model's main runs, so any that stays shuts the face, and limits the growth by assumption. A lack of deposition by the precursor alone, or a window's upper end, is therefore no sign that it's stable. In the other limit, if its carbon can also become graphite with no barrier, which may be too easy, the precursor alone first goes on depositing at 50 °C in rev-vdW-DF2. Growth counts as self-limited at 450 to 625 °C in rev-vdW-DF2; 450 to 650 °C in r²SCAN+rVV10; 500 to 600 °C in optB88-vdW, though it's unlimited at a lower temperature. Only thresholds tell the two apart, so it may still rise in step with the dose.", "rev-vdW-DF2": 0.0, "r²SCAN+rVV10": 0.0, "optB88-vdW": 0.0, "RPBE": 0.0}, {"member": "Cu(P(CH3)3)Cp", "note": "With shared crowding, 250 K. At 225 °C rev-vdW-DF2 favours solid C after Cu(P(CH3)3)Cp, by 1.22 eV an atom. The model keeps such atoms on top, for another dose to remove, so a real film may be less pure, or that solid. As the precursor lands, a ligand already lets go of much of its hold on the metal, so its binding includes that, and its first barriers aren't those of the whole molecule. Whether a search finds such a form is partly chance, and can make similar precursors' binding differ by over 2 eV. The precursor's carbon has no sink in the model's main runs, so any that stays shuts the face, and limits the growth by assumption. A lack of deposition by the precursor alone, or a window's upper end, is therefore no sign that it's stable. In the other limit, if its carbon can also become graphite with no barrier, which may be too easy, the precursor alone first goes on depositing at 400 °C in rev-vdW-DF2.", "rev-vdW-DF2": 375.0, "r²SCAN+rVV10": 375.0, "optB88-vdW": 300.0, "RPBE": 0.0}, {"member": "Cu(acac)2", "note": "With shared crowding, 250 K. As the precursor lands, a ligand already lets go of much of its hold on the metal, so its binding includes that, and its first barriers aren't those of the whole molecule. Whether a search finds such a form is partly chance, and can make similar precursors' binding differ by over 2 eV. The precursor's carbon has no sink in the model's main runs, so any that stays shuts the face, and limits the growth by assumption. A lack of deposition by the precursor alone, or a window's upper end, is therefore no sign that it's stable. In the other limit, if its carbon can also become graphite with no barrier, which may be too easy, the precursor alone first goes on depositing at 450 °C in rev-vdW-DF2.", "optB88-vdW": 200.0, "RPBE": 0.0}, {"member": "Cu(dmap)2", "note": "Published ALD with this precursor runs at 80 to 175 °C, so any deposition by itself there, and the unlimited growth that follows from it, are probably false. As the precursor lands, a ligand already lets go of much of its hold on the metal, so its binding includes that, and its first barriers aren't those of the whole molecule. Whether a search finds such a form is partly chance, and can make similar precursors' binding differ by over 2 eV. The precursor's carbon has no sink in the model's main runs, so any that stays shuts the face, and limits the growth by assumption. A lack of deposition by the precursor alone, or a window's upper end, is therefore no sign that it's stable. In the other limit, if its carbon can also become graphite with no barrier, which may be too easy, the precursor alone first goes on depositing at 50 °C in rev-vdW-DF2.", "rev-vdW-DF2": 0.0, "r²SCAN+rVV10": 0.0, "optB88-vdW": 0.0, "RPBE": 0.0}, {"member": "Cu(hfac)(cod)", "note": "At 400 °C rev-vdW-DF2 favours solid C after Cu(hfac)(cod), by 1.83 eV an atom. The model keeps such atoms on top, for another dose to remove, so a real film may be less pure, or that solid. As the precursor lands, a ligand already lets go of much of its hold on the metal, so its binding includes that, and its first barriers aren't those of the whole molecule. Whether a search finds such a form is partly chance, and can make similar precursors' binding differ by over 2 eV. The precursor's carbon has no sink in the model's main runs, so any that stays shuts the face, and limits the growth by assumption. A lack of deposition by the precursor alone, or a window's upper end, is therefore no sign that it's stable. In the other limit, if its carbon can also become graphite with no barrier, which may be too easy, the precursor alone first goes on depositing at 50 °C in rev-vdW-DF2. Growth counts as self-limited at 175 to 650 °C in rev-vdW-DF2; 200 to 650 °C in r²SCAN+rVV10; 200 to 650 °C in optB88-vdW, though it's unlimited at a lower temperature. Only thresholds tell the two apart, so it may still rise in step with the dose.", "rev-vdW-DF2": 25.0, "r²SCAN+rVV10": 175.0, "optB88-vdW": 0.0, "RPBE": 0.0}, {"member": "Cu(hfac)(vtms)", "note": "With shared crowding, 75 K. The precursor's carbon has no sink in the model's main runs, so any that stays shuts the face, and limits the growth by assumption. A lack of deposition by the precursor alone, or a window's upper end, is therefore no sign that it's stable. In the other limit, if its carbon can also become graphite with no barrier, which may be too easy, the precursor alone still stops up to 650 °C in rev-vdW-DF2. Other residues, or fragments that don't reach bare C, can still shut the face, so that is no sign of stability either. ", "optB88-vdW": 0.0, "RPBE": 0.0}, {"member": "Cu(hfac)2", "note": "With shared crowding, 50 K. As the precursor lands, a ligand already lets go of much of its hold on the metal, so its binding includes that, and its first barriers aren't those of the whole molecule. Whether a search finds such a form is partly chance, and can make similar precursors' binding differ by over 2 eV. The precursor's carbon has no sink in the model's main runs, so any that stays shuts the face, and limits the growth by assumption. A lack of deposition by the precursor alone, or a window's upper end, is therefore no sign that it's stable. In the other limit, if its carbon can also become graphite with no barrier, which may be too easy, the precursor alone still stops up to 650 °C in rev-vdW-DF2. Other residues, or fragments that don't reach bare C, can still shut the face, so that is no sign of stability either. ", "optB88-vdW": 0.0, "RPBE": 0.0}, {"member": "[Cu(Me-amd)]2", "note": "As the precursor lands, a ligand already lets go of much of its hold on the metal, so its binding includes that, and its first barriers aren't those of the whole molecule. Whether a search finds such a form is partly chance, and can make similar precursors' binding differ by over 2 eV. The precursor's carbon has no sink in the model's main runs, so any that stays shuts the face, and limits the growth by assumption. A lack of deposition by the precursor alone, or a window's upper end, is therefore no sign that it's stable. In the other limit, if its carbon can also become graphite with no barrier, which may be too easy, the precursor alone first goes on depositing at 125 °C in rev-vdW-DF2.", "rev-vdW-DF2": 75.0, "optB88-vdW": 0.0, "RPBE": 0.0}, {"member": "[Cu(iPr-amd)]2", "note": "As the precursor lands, a ligand already lets go of much of its hold on the metal, so its binding includes that, and its first barriers aren't those of the whole molecule. Whether a search finds such a form is partly chance, and can make similar precursors' binding differ by over 2 eV. The precursor's carbon has no sink in the model's main runs, so any that stays shuts the face, and limits the growth by assumption. A lack of deposition by the precursor alone, or a window's upper end, is therefore no sign that it's stable. In the other limit, if its carbon can also become graphite with no barrier, which may be too easy, the precursor alone first goes on depositing at 50 °C in rev-vdW-DF2.", "rev-vdW-DF2": 0.0, "r²SCAN+rVV10": 0.0, "optB88-vdW": 0.0, "RPBE": 0.0}, {"member": "[CuCl]3", "note": "With shared crowding, 225 K. For this halide the functionals may err downhill. rev-vdW-DF2's enthalpy of 1/4 [CuCl]4(g) → Cu(s) + 1/2 Cl2(g) at 25 °C is 0.72 eV, 28% under ωB97M-V's 1.00 (which uses the metal's measured sublimation), and optB88-vdW's is near it. So their growth, above all by the precursor alone, may be false or begin too cold. In rev-vdW-DF2 CuCl's dose is over 10,000 times its vapour pressure at 50 °C, so it would probably just condense there. The model doesn't let it, so any growth there may be false.", "r²SCAN+rVV10": 250.0, "RPBE": 175.0}, {"member": "[CuI]3", "note": "With shared crowding, 0 K. For this halide the functionals may err downhill. rev-vdW-DF2's enthalpy of 1/4 [CuI]4(g) → Cu(s) + 1/2 I2(g) at 25 °C is 0.16 eV, 62% under ωB97M-V's 0.42 (which uses the metal's measured sublimation), and optB88-vdW's is near it. So their growth, above all by the precursor alone, may be false or begin too cold. In rev-vdW-DF2 CuI's dose is over 10,000 times its vapour pressure at 50 to 175 °C, so it would probably just condense there. The model doesn't let it, so any growth there may be false.", "RPBE": 0.0}]}]}